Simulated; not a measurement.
{"formula": "SrPd4As6", "space_group": "C2/c", "property": "Bader charges", "method": {"name": "r²SCAN, with Bader's analysis of the density", "program": "our DFT code", "known_error": "In our tests on over 100 crystals, our DFT code's and VASP's mean charges of an element differed by 0.01 e in the median, and by about 0.3 e at most, in perchlorates, where our DFT code's match a calculation with all the electrons."}, "notes": ["Sites are numbered by element in the order of the structure's list, and are given only where an element's atoms differ by 0.05 e or more.", "A Bader charge is not an oxidation state: in a salt it's usually smaller, and in an alloy it also counts how the atoms share the space.", "Our own script averages the atoms' charges, and gives any maximum of the density on a bond between two like atoms of a non-metal or metalloid to those atoms.", "Electrons between the atoms, as in an electride, count as an atom's unless the density has a maximum there."], "caution": "The crystal's structure or ground state is in some doubt; see the notes after the results.", "values": {"mean_charges_e": {"Sr": 1.48, "Pd": -0.28, "As": -0.06}, "charges_of_unlike_sites_e": {"Pd1": -0.35, "Pd2": -0.12, "Pd3": -0.33, "As1": -0.09, "As2": -0.04, "As3": -0.04}, "mean_basin_volumes_Å3": {"Sr": 18.9, "Pd": 19.8, "As": 19.9}}, "structure": {"cell": {"a": 8.664, "b": 8.393, "c": 11.989, "beta": 90.9}, "sites": [["Sr", "4e", 0, 0.1225, 0.25], ["Pd", "4a", 0, 0, 0], ["Pd", "4b", 0, 0.5, 0], ["Pd", "8f", 0.2055, 0.2012, 0.7506], ["As", "8f", 0.1171, 0.4766, 0.6923], ["As", "8f", 0.1299, 0.2457, 0.9474], ["As", "8f", 0.2494, 0.3725, 0.4447]], "relaxed_in": "r²SCAN", "starting_structure": "a guess, made by putting other elements into another crystal's structure, and relaxing or resizing it with learned potentials"}, "ground_state": {"method": "r²SCAN", "program": "our DFT code", "energy_above_hull_meV_per_atom": 0, "magnetic_order": "none"}, "notes_on_the_results": {"notes": ["The remaining notes are on the crystal's structure and ground state.", "The ground state's bands, in r²SCAN, touch or overlap only slightly, and that functional can close a real gap."]}, "run_times": {"this_property": ["Our DFT code, r²SCAN single point with Bader charges (22 atoms, 192 k-points): 36 s on 16 vCPUs (AMD EPYC)."]}}